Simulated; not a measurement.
{"series": "Clusters of 6 Mn atoms", "what_changes": "the substrate", "about": "These values are gathered from the members' own records, and the series may have further members that aren't given here. A pair of members is compared in the methods that have both. The methods disagree on it if two put it in opposite orders, each by more than any stated margin, and it's otherwise too close to tell if one is within that margin. Signs are counted likewise. A percentage is null where the mean size is within the margin. Agreement between methods doesn't show that they're right.", "quantities": [{"quantity": "heaped less flat, for the whole cluster (positive if flat is lower), in eV", "methods_and_checks": ["Slab DFT in our DFT code, on the lowest flat and heaped clusters that a search with learned potentials and DFT found. Each semilocal method relaxed those, and any hybrid's or VASP's values are single points. A positive binding is a gain. One that breaks or much stretches a bond of the slab counts as reacted, and is used only where no other was found, or where most clusters react. A cluster is heaped if an atom sits on top of others, or stands over 1.2 Å above one and clearly further from the slab, so an upright one counts. Any other is called flat, and can be tilted, puckered or even three-dimensional. Either may be a saddle. This method missed our own marks against measurements. In r²SCAN+rVV10, dimers' binding on metals had a median error of 47% (0.09 eV; always guessing the measured median gives 34%), too strong in 6 of 14, with the right sign in 10 of 11 changes over 0.1 eV. Lone atoms' binding, nearly all on metals, had a median error of 26% (0.53 eV; always guessing the measured median gives 15%), too strong in 21 of 26, with the right sign in 48 of 62 changes over 0.1 eV. Whether the flat cluster of six is the lower gave the observed wetting in 50 of 59 pairs, and wrongly said 'wets' in 9 and 'does not wet' in 0, while guessing that metals alone are wetted gets 50. No nitride, silica or passivated face was among these. The search can miss a form's lowest cluster, and the slab, its mesh or a sheet's cell can be too small. A search of twice the effort from another seed, on 25 random pairs whose surface mostly stays intact, ended over 0.1 eV lower for 8 of 129 structures and as much higher for 1 (by at most 1.2 eV, or 11% of that one's binding against free atoms). It found 6 forms that the first hadn't, and missed 3. With a denser mesh (and a metal one layer thicker) or a wider sheet, the binding per atom of 12 clusters of four against free atoms moved by at most 0.09 eV (2%). Heaped less flat moved by at most 0.11 eV (10% of its mean size), but for one case whose new search missed the lowest heap, by 2.0 eV."], "members": [{"member": "Ag(111)", "r²SCAN+rVV10": 0.16, "RPBE": -0.02, "PBEsol": 0.04}, {"member": "Al(111)", "note": "A reacted structure lies 1.8 eV lower in r²SCAN+rVV10. Its own record lists doubts.", "r²SCAN+rVV10": 0.21, "RPBE": 0.25}, {"member": "Cu(100)", "note": "Its own record lists doubts.", "r²SCAN+rVV10": 0.91, "RPBE": 0.57, "PBEsol": 0.75}, {"member": "Cu(111)", "r²SCAN+rVV10": 0.77, "RPBE": 0.48, "PBEsol": 0.45}, {"member": "Ir(111)", "r²SCAN+rVV10": 1.56, "RPBE": 1.17, "PBEsol": 1.34}, {"member": "Mo(110)", "r²SCAN+rVV10": 1.41, "RPBE": 1.1, "PBEsol": 1.07}, {"member": "Pt(111)", "note": "Its own record lists doubts.", "r²SCAN+rVV10": 1.8, "RPBE": 1.49, "PBEsol": 1.7}, {"member": "Rh(111)", "note": "Its own record lists doubts.", "PBEsol": 1.33, "r²SCAN+rVV10": 1.58, "RPBE": 1.19}, {"member": "Ru(0001)", "note": "Its own record lists doubts.", "r²SCAN+rVV10": 1.5, "RPBE": 1.18, "PBEsol": 1.32}, {"member": "Ru(0001), with a full layer of H in fcc hollows", "note": "A reacted structure lies 1.9 eV lower in r²SCAN+rVV10. Its own record lists doubts.", "r²SCAN+rVV10": 0.61, "RPBE": 0.04, "PBEsol": 0.09}, {"member": "Ru(0001), with a quarter layer of O in hcp hollows (2×2)", "note": "A reacted structure lies 5.5 eV lower in r²SCAN+rVV10. Its own record lists doubts.", "r²SCAN+rVV10": 0.9, "PBEsol": 0.46}, {"member": "Ta(110)", "r²SCAN+rVV10": 1.32, "RPBE": 1.0, "PBEsol": 1.13}, {"member": "Ti(0001)", "note": "In r²SCAN+rVV10 its lone adatom is another, from a wider search. Its own record lists doubts.", "PBEsol": 0.65}, {"member": "TiN(111), with a full layer of F in the places of the next N", "note": "A reacted structure lies 1.0 eV lower in r²SCAN+rVV10. Its own record lists doubts.", "r²SCAN+rVV10": -1.15}, {"member": "TiN(111), with a full layer of O in the places of the next N", "note": "Its own record lists doubts.", "r²SCAN+rVV10": 0.09, "RPBE": -0.46, "PBEsol": -0.28}, {"member": "W(110)", "r²SCAN+rVV10": 1.58, "RPBE": 1.23, "PBEsol": 1.18}, {"member": "a free monolayer of MoS₂, with one top S in 16 missing", "note": "Its flat form's atoms differ in height by 1.8 Å, so that form isn't a level layer. Its own record lists doubts.", "r²SCAN+rVV10": -0.6, "rev-vdW-DF2": -1.04, "HSE06+D3(BJ)": -0.39}, {"member": "bare AlN(10-10)", "note": "Its own record lists doubts.", "r²SCAN+rVV10": -0.22, "PBEsol": -0.19, "rev-vdW-DF2": -0.12, "HSE06+D3(BJ)": -0.08}, {"member": "bare C54-TiSi₂(001)", "note": "A reacted structure lies 2.2 eV lower in r²SCAN+rVV10. Its own record lists doubts.", "r²SCAN+rVV10": 0.45, "RPBE": 0.24, "PBEsol": -0.04}, {"member": "bare CoSi₂(111), ending in a Si–Co–Si trilayer", "note": "Its flat form's atoms differ in height by 1.0 Å, so that form isn't a level layer. Its own record lists doubts.", "r²SCAN+rVV10": 0.69, "RPBE": 0.49}, {"member": "bare GaAs(110)", "note": "Its flat form's atoms differ in height by 1.0 Å, so that form isn't a level layer. Its own record lists doubts.", "r²SCAN+rVV10": 0.15, "PBEsol": 0.23, "rev-vdW-DF2": 0.18, "HSE06+D3(BJ)": 0.09}, {"member": "bare GaN(10-10)", "note": "Its flat form's atoms differ in height by 1.0 Å, so that form isn't a level layer. Its own record lists doubts.", "r²SCAN+rVV10": 0.42, "PBEsol": 0.34, "rev-vdW-DF2": 0.38, "HSE06+D3(BJ)": 0.36}, {"member": "bare InP(110)", "note": "Its flat form's atoms differ in height by 2.0 Å, so that form isn't a level layer. A reacted structure lies 1.6 eV lower in r²SCAN+rVV10. Its own record lists doubts.", "r²SCAN+rVV10": 0.33, "HSE06+D3(BJ)": 0.34}, {"member": "bare MgO(100)", "note": "Its own record lists doubts.", "r²SCAN+rVV10": -0.78, "rev-vdW-DF2": -1.35, "HSE06+D3(BJ)": 0.28}, {"member": "bare NiAl(110)", "note": "Its own record lists doubts.", "r²SCAN+rVV10": 0.67, "RPBE": 0.1}, {"member": "bare RuAl(110)", "note": "Its own record lists doubts.", "PBEsol": 1.17, "r²SCAN+rVV10": 1.62, "RPBE": 1.12}, {"member": "bare RuO₂(110)", "note": "A reacted structure lies 1.2 eV lower in PBEsol. Its own record lists doubts.", "PBEsol": 0.63, "r²SCAN+rVV10": 1.43, "RPBE": 1.06}, {"member": "bare Si(100), with buckled dimers (p(2×2))", "note": "Its flat form's atoms differ in height by 1.9 Å, so that form isn't a level layer. In HSE06+D3(BJ) a structure is from another search. Its own record lists doubts.", "r²SCAN+rVV10": 0.92, "PBEsol": 1.0, "rev-vdW-DF2": 0.85, "HSE06+D3(BJ)": 0.78}, {"member": "bare TaC(100)", "r²SCAN+rVV10": 0.32, "RPBE": 0.02, "PBEsol": 0.25}, {"member": "bare TiC(100)", "r²SCAN+rVV10": 0.22, "RPBE": 0.17, "PBEsol": 0.43}, {"member": "bare TiN(100)", "r²SCAN+rVV10": 0.14, "RPBE": -0.42, "PBEsol": -0.35}, {"member": "bare TiN(111), ending in Ti", "note": "Its own record lists doubts.", "PBEsol": 1.12, "r²SCAN+rVV10": 1.26, "RPBE": 1.09}, {"member": "bare WC(0001), ending in W", "note": "Its own record lists doubts.", "r²SCAN+rVV10": 1.05, "RPBE": 0.77, "PBEsol": 1.05}, {"member": "bare ZrN(100)", "note": "Its own record lists doubts.", "r²SCAN+rVV10": -0.08, "RPBE": -1.11, "PBEsol": -1.21}, {"member": "bare cubic TaN(100), distorted", "note": "In r²SCAN+rVV10 its lone adatom is another, from a wider search. Its own record lists doubts.", "PBEsol": -0.35, "r²SCAN+rVV10": 0.58, "RPBE": -0.33}, {"member": "bare monoclinic HfO₂(-111)", "note": "Its flat form's atoms differ in height by 1.1 Å, so that form isn't a level layer. Its own record lists doubts.", "r²SCAN+rVV10": 0.04, "HSE06+D3(BJ)": 0.56}, {"member": "bare wurtzite ZnO(10-10)", "note": "Its flat form's atoms differ in height by 1.2 Å, so that form isn't a level layer. Its own record lists doubts.", "r²SCAN+rVV10": -0.02, "PBEsol": -0.09, "rev-vdW-DF2": -0.01, "HSE06+D3(BJ)": 0.1}, {"member": "bare β-Mo₂N(001)", "note": "A reacted structure lies 0.5 eV lower in PBEsol. Its own record lists doubts.", "PBEsol": 0.49, "r²SCAN+rVV10": 0.73, "RPBE": 0.3}, {"member": "bare β-Si₃N₄(0001)", "note": "Its flat form's atoms differ in height by 0.9 Å, so that form isn't a level layer. Its heaped form reaches 1.7 Å deeper than the flat one, into the surface or a hollow of it, and so isn't a mound on top. Its own record lists doubts.", "r²SCAN+rVV10": 0.89, "HSE06+D3(BJ)": 0.62}, {"member": "bare θ-TaN(0001), ending in Ta", "note": "In r²SCAN+rVV10 its lone adatom is another, from a wider search. Its own record lists doubts.", "PBEsol": 1.13}, {"member": "graphene", "note": "Its own record lists doubts.", "r²SCAN+rVV10": -2.01}, {"member": "hydroxylated monoclinic HfO₂(-111), with 2.3 terminal OH and 2.3 bridging OH per nm²", "note": "Its flat form's atoms differ in height by 0.9 Å, so that form isn't a level layer. A reacted structure lies 0.8 eV lower in r²SCAN+rVV10. Its own record lists doubts.", "r²SCAN+rVV10": -0.67, "PBEsol": -0.36, "HSE06+D3(BJ)": -0.3}, {"member": "monolayer 1T-HfS₂", "note": "Its flat form's atoms differ in height by 1.2 Å, so that form isn't a level layer. Its own record lists doubts.", "r²SCAN+rVV10": -0.55, "rev-vdW-DF2": -0.4, "HSE06+D3(BJ)": -0.36}, {"member": "monolayer 1T-PtSe₂", "note": "Its flat form's atoms differ in height by 1.9 Å, so that form isn't a level layer. A reacted structure lies 9.2 eV lower in r²SCAN+rVV10. In PBEsol its lone adatom is another, from a wider search. Its own record lists doubts.", "r²SCAN+rVV10": -0.58, "HSE06+D3(BJ)": -0.34}, {"member": "monolayer MoSe₂", "note": "Its flat form's atoms differ in height by 0.9 Å, so that form isn't a level layer. Its own record lists doubts.", "r²SCAN+rVV10": -0.64, "PBEsol": -1.14, "rev-vdW-DF2": -0.99, "HSE06+D3(BJ)": -0.3}, {"member": "monolayer MoS₂", "note": "In PBEsol and rev-vdW-DF2 its lone adatom is another, from a wider search. Its own record lists doubts.", "r²SCAN+rVV10": -0.16, "PBEsol": -1.64, "rev-vdW-DF2": -1.1, "HSE06+D3(BJ)": 0.59}, {"member": "monolayer MoTe₂", "note": "A reacted structure lies 6.1 eV lower in r²SCAN+rVV10. Its own record lists doubts.", "r²SCAN+rVV10": -0.3, "PBEsol": -1.46, "rev-vdW-DF2": -0.74, "HSE06+D3(BJ)": 0.59}, {"member": "monolayer WSe₂", "note": "Its flat form's atoms differ in height by 1.0 Å, so that form isn't a level layer. Its own record lists doubts.", "r²SCAN+rVV10": -0.16, "PBEsol": -0.85, "rev-vdW-DF2": -0.68, "HSE06+D3(BJ)": 0.04}, {"member": "monolayer WS₂", "note": "Its flat form's atoms differ in height by 0.9 Å, so that form isn't a level layer. In PBEsol and rev-vdW-DF2 its lone adatom is another, from a wider search. Its own record lists doubts.", "r²SCAN+rVV10": -0.93, "PBEsol": -1.57, "rev-vdW-DF2": -1.73, "HSE06+D3(BJ)": 0.07}, {"member": "monolayer h-BN", "note": "Its own record lists doubts.", "r²SCAN+rVV10": -2.02, "HSE06+D3(BJ)": -0.98}, {"member": "β-Si₃N₄(10-10) with 4.5 NH₂ and 4.5 NH per nm²", "note": "Its flat form's atoms differ in height by 0.9 Å, so that form isn't a level layer. Its own record lists doubts.", "r²SCAN+rVV10": -2.14, "rev-vdW-DF2": -2.67, "HSE06+D3(BJ)": -1.88}, {"member": "θ-TaN(0001), with a full layer of NH in the places of the next N", "note": "A reacted structure lies 5.7 eV lower in PBEsol. In RPBE and r²SCAN+rVV10 a structure is from another search. Its own record lists doubts.", "PBEsol": -3.77}]}, {"quantity": "binding per atom, against lone adatoms, in eV", "methods_and_checks": ["Slab DFT in our DFT code, on the lowest flat and heaped clusters that a search with learned potentials and DFT found. Each semilocal method relaxed those, and any hybrid's or VASP's values are single points. A positive binding is a gain. One that breaks or much stretches a bond of the slab counts as reacted, and is used only where no other was found, or where most clusters react. A cluster is heaped if an atom sits on top of others, or stands over 1.2 Å above one and clearly further from the slab, so an upright one counts. Any other is called flat, and can be tilted, puckered or even three-dimensional. Either may be a saddle. This method missed our own marks against measurements. In r²SCAN+rVV10, dimers' binding on metals had a median error of 47% (0.09 eV; always guessing the measured median gives 34%), too strong in 6 of 14, with the right sign in 10 of 11 changes over 0.1 eV. Lone atoms' binding, nearly all on metals, had a median error of 26% (0.53 eV; always guessing the measured median gives 15%), too strong in 21 of 26, with the right sign in 48 of 62 changes over 0.1 eV. Whether the flat cluster of six is the lower gave the observed wetting in 50 of 59 pairs, and wrongly said 'wets' in 9 and 'does not wet' in 0, while guessing that metals alone are wetted gets 50. No nitride, silica or passivated face was among these. The search can miss a form's lowest cluster, and the slab, its mesh or a sheet's cell can be too small. A search of twice the effort from another seed, on 25 random pairs whose surface mostly stays intact, ended over 0.1 eV lower for 8 of 129 structures and as much higher for 1 (by at most 1.2 eV, or 11% of that one's binding against free atoms). It found 6 forms that the first hadn't, and missed 3. With a denser mesh (and a metal one layer thicker) or a wider sheet, the binding per atom of 12 clusters of four against free atoms moved by at most 0.09 eV (2%). Heaped less flat moved by at most 0.11 eV (10% of its mean size), but for one case whose new search missed the lowest heap, by 2.0 eV."], "members": [{"member": "Ag(111)", "r²SCAN+rVV10": 0.52, "RPBE": 0.59, "PBEsol": 0.61}, {"member": "Al(111)", "note": "A reacted structure lies 1.8 eV lower in r²SCAN+rVV10. Its own record lists doubts.", "r²SCAN+rVV10": 0.57, "RPBE": 0.6, "PBEsol": 0.82}, {"member": "Cu(100)", "note": "Its own record lists doubts.", "r²SCAN+rVV10": 0.33, "RPBE": 0.41, "PBEsol": 0.51}, {"member": "Cu(111)", "r²SCAN+rVV10": 0.25, "RPBE": 0.35, "PBEsol": 0.45}, {"member": "Ir(111)", "r²SCAN+rVV10": 0.06, "RPBE": 0.09, "PBEsol": 0.16}, {"member": "Mo(110)", "r²SCAN+rVV10": 0.3, "RPBE": 0.3, "PBEsol": 0.44}, {"member": "Pt(111)", "note": "Its own record lists doubts.", "r²SCAN+rVV10": -0.11, "RPBE": -0.09, "PBEsol": 0.0}, {"member": "Rh(111)", "note": "Its own record lists doubts.", "PBEsol": 0.27, "r²SCAN+rVV10": 0.16, "RPBE": 0.21}, {"member": "Ru(0001)", "note": "Its own record lists doubts.", "r²SCAN+rVV10": 0.12, "RPBE": 0.17, "PBEsol": 0.24}, {"member": "Ru(0001), with a full layer of H in fcc hollows", "note": "A reacted structure lies 1.9 eV lower in r²SCAN+rVV10. Its own record lists doubts.", "r²SCAN+rVV10": 0.4, "RPBE": 0.43, "PBEsol": 0.51}, {"member": "Ru(0001), with a quarter layer of O in hcp hollows (2×2)", "note": "A reacted structure lies 5.5 eV lower in r²SCAN+rVV10. Its own record lists doubts.", "r²SCAN+rVV10": 0.17, "RPBE": 0.26, "PBEsol": 0.36}, {"member": "Si(111), with one CH₃ on each top Si atom", "note": "Its flat form's atoms differ in height by 1.8 Å, so that form isn't a level layer. The cluster that the energies use lies wholly beneath the slab's top layer, so they say nothing of how the metal binds to this surface or wets it. A cluster on top may be only metastable, and bindings can't be compared between metals here. Its own record lists doubts.", "r²SCAN+rVV10": 0.44, "PBEsol": 0.68, "rev-vdW-DF2": 0.69, "HSE06+D3(BJ)": 0.32}, {"member": "Ta(110)", "r²SCAN+rVV10": 0.12, "RPBE": 0.12}, {"member": "Ti(0001)", "note": "In r²SCAN+rVV10 its lone adatom is another, from a wider search. Its own record lists doubts.", "PBEsol": 0.32, "r²SCAN+rVV10": 0.19, "RPBE": 0.19}, {"member": "TiN(111), with a full layer of F in the places of the next N", "note": "A reacted structure lies 1.0 eV lower in r²SCAN+rVV10. Its own record lists doubts.", "r²SCAN+rVV10": 1.41, "PBEsol": 1.87}, {"member": "TiN(111), with a full layer of NH in the places of the next N", "note": "A reacted structure lies 5.0 eV lower in r²SCAN+rVV10. Its own record lists doubts.", "r²SCAN+rVV10": -0.02, "RPBE": 0.17, "PBEsol": 0.07}, {"member": "TiN(111), with a full layer of O in the places of the next N", "note": "Its own record lists doubts.", "r²SCAN+rVV10": -0.06, "RPBE": -0.1, "PBEsol": -0.19}, {"member": "W(110)", "r²SCAN+rVV10": 0.27, "RPBE": 0.26, "PBEsol": 0.38}, {"member": "a free monolayer of MoS₂, with one top S in 16 missing", "note": "The lone adatom sits in the cell's one vacancy, so a binding against lone adatoms or smaller clusters sets one cluster on one vacancy against parts that each have their own. It's far weaker than the binding of an atom that arrives over the perfect sheet, and a negative value doesn't mean that the atoms repel. Its flat form's atoms differ in height by 1.8 Å, so that form isn't a level layer. Its own record lists doubts.", "r²SCAN+rVV10": -1.08, "PBEsol": -0.74, "rev-vdW-DF2": -0.87, "HSE06+D3(BJ)": -1.44}, {"member": "bare AlN(10-10)", "note": "Its own record lists doubts.", "r²SCAN+rVV10": 0.44, "PBEsol": 0.71, "rev-vdW-DF2": 0.55, "HSE06+D3(BJ)": 0.36}, {"member": "bare C54-TiSi₂(001)", "note": "A reacted structure lies 2.2 eV lower in r²SCAN+rVV10. Its own record lists doubts.", "r²SCAN+rVV10": 0.55, "RPBE": 0.56, "PBEsol": 0.63}, {"member": "bare CoSi₂(111), ending in a Si–Co–Si trilayer", "note": "Its flat form's atoms differ in height by 1.0 Å, so that form isn't a level layer. Its own record lists doubts.", "r²SCAN+rVV10": -0.83, "RPBE": -0.75}, {"member": "bare GaAs(110)", "note": "Its flat form's atoms differ in height by 1.0 Å, so that form isn't a level layer. Its own record lists doubts.", "r²SCAN+rVV10": 0.24, "PBEsol": 0.39, "rev-vdW-DF2": 0.37, "HSE06+D3(BJ)": 0.18}, {"member": "bare GaN(10-10)", "note": "Its flat form's atoms differ in height by 1.0 Å, so that form isn't a level layer. Its own record lists doubts.", "r²SCAN+rVV10": 0.37, "PBEsol": 0.63, "rev-vdW-DF2": 0.46, "HSE06+D3(BJ)": 0.31}, {"member": "bare InP(110)", "note": "Its flat form's atoms differ in height by 2.0 Å, so that form isn't a level layer. A reacted structure lies 1.6 eV lower in r²SCAN+rVV10. Its own record lists doubts.", "r²SCAN+rVV10": 0.22, "HSE06+D3(BJ)": 0.18}, {"member": "bare MgO(100)", "note": "Its own record lists doubts.", "r²SCAN+rVV10": 0.91, "PBEsol": 1.33, "rev-vdW-DF2": 1.08, "HSE06+D3(BJ)": 0.63}, {"member": "bare NiAl(110)", "note": "Its own record lists doubts.", "r²SCAN+rVV10": 0.16, "RPBE": 0.24}, {"member": "bare RuAl(110)", "note": "Its own record lists doubts.", "r²SCAN+rVV10": 0.16, "RPBE": 0.14}, {"member": "bare RuO₂(110)", "note": "A reacted structure lies 1.2 eV lower in PBEsol. Its own record lists doubts.", "PBEsol": 0.21, "r²SCAN+rVV10": 0.0, "RPBE": -0.07}, {"member": "bare Si(100), with buckled dimers (p(2×2))", "note": "In r²SCAN+rVV10 the lone adatom has sunk into the surface, while 4 of the 6 atoms of the cluster that the energies use lie over 1.5 Å higher. So its bindings against lone adatoms include the cost of bringing those up, and don't say how atoms bind when they meet on top of the surface. Its flat form's atoms differ in height by 1.9 Å, so that form isn't a level layer. In HSE06+D3(BJ) a structure is from another search. Its own record lists doubts.", "r²SCAN+rVV10": -0.08, "PBEsol": -1.26, "rev-vdW-DF2": -0.74, "HSE06+D3(BJ)": 0.53}, {"member": "bare TaC(100)", "r²SCAN+rVV10": 0.82, "RPBE": 0.83, "PBEsol": 1.0}, {"member": "bare TiC(100)", "r²SCAN+rVV10": 0.93, "RPBE": 0.95, "PBEsol": 1.09}, {"member": "bare TiN(100)", "r²SCAN+rVV10": 0.96, "RPBE": 1.03, "PBEsol": 1.29}, {"member": "bare TiN(111), ending in Ti", "note": "Its own record lists doubts.", "PBEsol": 0.48, "r²SCAN+rVV10": 0.38, "RPBE": 0.32}, {"member": "bare WC(0001), ending in W", "note": "Its own record lists doubts.", "r²SCAN+rVV10": 0.4, "RPBE": 0.4, "PBEsol": 0.47}, {"member": "bare ZrN(100)", "note": "Its own record lists doubts.", "r²SCAN+rVV10": 0.64, "RPBE": 0.85, "PBEsol": 1.04}, {"member": "bare cubic TaN(100), distorted", "note": "In r²SCAN+rVV10 its lone adatom is another, from a wider search. Its own record lists doubts.", "PBEsol": 0.87, "r²SCAN+rVV10": 0.69, "RPBE": 0.73}, {"member": "bare monoclinic HfO₂(-111)", "note": "Its flat form's atoms differ in height by 1.1 Å, so that form isn't a level layer. Its own record lists doubts.", "r²SCAN+rVV10": 0.74, "PBEsol": 1.23, "rev-vdW-DF2": 1.06, "HSE06+D3(BJ)": 0.53}, {"member": "bare wurtzite ZnO(10-10)", "note": "Its flat form's atoms differ in height by 1.2 Å, so that form isn't a level layer. Its own record lists doubts.", "r²SCAN+rVV10": 0.22, "PBEsol": 0.28, "rev-vdW-DF2": 0.13, "HSE06+D3(BJ)": 0.25}, {"member": "bare β-Mo₂N(001)", "note": "A reacted structure lies 0.5 eV lower in PBEsol. Its own record lists doubts.", "PBEsol": 0.42, "r²SCAN+rVV10": 0.48, "RPBE": 0.4}, {"member": "bare β-Si₃N₄(0001)", "note": "Its flat form's atoms differ in height by 0.9 Å, so that form isn't a level layer. Its heaped form reaches 1.7 Å deeper than the flat one, into the surface or a hollow of it, and so isn't a mound on top. Its own record lists doubts.", "r²SCAN+rVV10": -0.75, "HSE06+D3(BJ)": -0.73}, {"member": "bare θ-TaN(0001), ending in Ta", "note": "In r²SCAN+rVV10 its lone adatom is another, from a wider search. Its own record lists doubts.", "PBEsol": 0.43, "r²SCAN+rVV10": 0.07, "RPBE": 0.18}, {"member": "graphene", "note": "Its own record lists doubts.", "PBEsol": 1.77, "rev-vdW-DF2": 1.62}, {"member": "hydroxylated monoclinic HfO₂(-111), with 2.3 terminal OH and 2.3 bridging OH per nm²", "note": "Its flat form's atoms differ in height by 0.9 Å, so that form isn't a level layer. A reacted structure lies 0.8 eV lower in r²SCAN+rVV10. Its own record lists doubts.", "r²SCAN+rVV10": 0.69, "PBEsol": 1.1, "rev-vdW-DF2": 1.09, "HSE06+D3(BJ)": 0.64}, {"member": "monolayer 1T-HfS₂", "note": "Its flat form's atoms differ in height by 1.2 Å, so that form isn't a level layer. Its own record lists doubts.", "r²SCAN+rVV10": -0.1, "HSE06+D3(BJ)": -0.05}, {"member": "monolayer 1T-PtSe₂", "note": "Its flat form's atoms differ in height by 1.9 Å, so that form isn't a level layer. A reacted structure lies 9.2 eV lower in r²SCAN+rVV10. In PBEsol its lone adatom is another, from a wider search. Its own record lists doubts.", "r²SCAN+rVV10": 0.49, "PBEsol": 0.3, "rev-vdW-DF2": 0.54, "HSE06+D3(BJ)": 0.55}, {"member": "monolayer MoSe₂", "note": "Its flat form's atoms differ in height by 0.9 Å, so that form isn't a level layer. Its own record lists doubts.", "r²SCAN+rVV10": 0.89, "HSE06+D3(BJ)": 0.66}, {"member": "monolayer MoS₂", "note": "In PBEsol and rev-vdW-DF2 its lone adatom is another, from a wider search. Its own record lists doubts.", "r²SCAN+rVV10": 0.84, "PBEsol": 0.98, "rev-vdW-DF2": 0.93, "HSE06+D3(BJ)": 0.64}, {"member": "monolayer MoTe₂", "note": "In r²SCAN+rVV10 the lone adatom has sunk into the surface, while 6 of the 6 atoms of the cluster that the energies use lie over 1.5 Å higher. So its bindings against lone adatoms include the cost of bringing those up, and don't say how atoms bind when they meet on top of the surface. A reacted structure lies 6.1 eV lower in r²SCAN+rVV10. Its own record lists doubts.", "r²SCAN+rVV10": -0.69, "PBEsol": -1.03, "rev-vdW-DF2": -0.98, "HSE06+D3(BJ)": -0.24}, {"member": "monolayer WSe₂", "note": "Its flat form's atoms differ in height by 1.0 Å, so that form isn't a level layer. Its own record lists doubts.", "r²SCAN+rVV10": 1.05, "HSE06+D3(BJ)": 0.84}, {"member": "monolayer WS₂", "note": "Its flat form's atoms differ in height by 0.9 Å, so that form isn't a level layer. In PBEsol and rev-vdW-DF2 its lone adatom is another, from a wider search. Its own record lists doubts.", "r²SCAN+rVV10": 1.12, "PBEsol": 1.22, "rev-vdW-DF2": 1.26, "HSE06+D3(BJ)": 0.9}, {"member": "monolayer h-BN", "note": "Its own record lists doubts.", "PBEsol": 2.02, "rev-vdW-DF2": 1.54, "HSE06+D3(BJ)": 0.69}, {"member": "α-cristobalite SiO₂(101) with 2.4 OSiMe₃ and 2.4 OH per nm²", "note": "In r²SCAN+rVV10 the lone adatom has sunk into the surface, while 3 of the 6 atoms of the cluster that the energies use lie over 1.5 Å higher. So its bindings against lone adatoms include the cost of bringing those up, and don't say how atoms bind when they meet on top of the surface. A reacted structure lies 1.7 eV lower in r²SCAN+rVV10. Its own record lists doubts.", "r²SCAN+rVV10": 1.12, "PBEsol": 1.66, "rev-vdW-DF2": 1.33, "HSE06+D3(BJ)": 0.5}, {"member": "α-cristobalite SiO₂(101) with 4.9 F per nm²", "note": "A reacted structure lies 0.9 eV lower in r²SCAN+rVV10. Its own record lists doubts.", "r²SCAN+rVV10": 1.33, "PBEsol": 2.02, "rev-vdW-DF2": 1.54, "HSE06+D3(BJ)": 0.65}, {"member": "α-cristobalite SiO₂(101) with 4.9 single silanols per nm²", "note": "Its flat form's atoms differ in height by 1.1 Å, so that form isn't a level layer. A reacted structure lies 1.7 eV lower in r²SCAN+rVV10. Its own record lists doubts.", "r²SCAN+rVV10": 1.08, "PBEsol": 1.55, "rev-vdW-DF2": 1.28, "HSE06+D3(BJ)": 0.59}, {"member": "β-Si₃N₄(10-10) with 4.5 NH₂ and 4.5 NH per nm²", "note": "Its flat form's atoms differ in height by 0.9 Å, so that form isn't a level layer. Its own record lists doubts.", "r²SCAN+rVV10": 1.17, "PBEsol": 1.76, "HSE06+D3(BJ)": 0.83}, {"member": "θ-TaN(0001), with a full layer of NH in the places of the next N", "note": "A reacted structure lies 5.7 eV lower in PBEsol. In RPBE and r²SCAN+rVV10 a structure is from another search. Its own record lists doubts.", "PBEsol": -0.14}]}]}